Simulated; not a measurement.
{"subject": "Diffusion of the N vacancy along the (0001) twin boundary of TaN (WC type)", "series": ["Vacancies, alone or with a guest, diffusing along the (0001) twin boundary of TaN (WC type), in which the moving element changes", "Diffusion of the N vacancy along grain boundaries of TaN (WC type), in which the boundary changes"], "method": "Plane-wave PAW r²SCAN, at a cutoff of 510 eV, with no spin–orbit coupling, zero-point energy, tunnelling or entropy. The periodic cell has 144 sites and one defect, 8.8 Å from its images. Its size is fixed, as are the atoms at its second boundary, 11.5 Å away. The perfect crystal's cell has 128 sites, and meshes that are about as dense. A learned potential proposed the defect's forms and the hops between them, some of several atoms at once, within about 4.5 Å of the boundary. An optimiser of ours then relaxed on r²SCAN's forces the forms that might be lowest, and the forms and saddles of the lowest routes, aiming at 0.03 eV/Å, on 6 k-points and with a Gaussian smearing of 0.25 eV. Those runs had no spin. Hops in which atoms pass from site to site in a ring round the cell were left out. Each relaxed hop was traced from end to end, in steps that move no atom by more than about 1 Å, so a short one may have no points but its ends and its top. No frequencies were calculated. Each energy is a single point on 39 k-points, with a search for lower electronic states, extrapolated from a smearing of 0.15 eV. There the program solves a few k-points and interpolates to the rest, and the search's trials take a coarser mesh. The other methods are such single points on r²SCAN's deciding structures, on 39 k-points, scaled to their own volume of TaN: PBEsol (480 eV, lengths × 0.9954) and RPBE (480 eV, lengths × 1.0098). Lengths, charges and moments are r²SCAN's. A route is a chain of hops that carries the defect on without end, at least partly along the named direction, and its migration barrier is its highest point over that defect's lowest form. Of the host's atoms only N was sent from site to site, so forms and routes with antisites weren't sought, though any that turned up count. They could raise or lower the barrier. The clean boundary has the crystal's composition, and a strongly bound defect may mean that a real one doesn't. Each migration barrier counts from the lowest state in its own cell, so where the boundary binds the mover it can have a higher one than the crystal and still carry more.", "known_errors": "In random cases without a gap, a second search, twice as hard and on another potential, changed the easiest direction's value by 0.03 eV on average (2% of the mean value), and by over 0.1 eV in 4 of 32, and the other direction's by 0.02 eV on average (1% of the mean value), and by over 0.1 eV in 3 of 32. In tests, mostly of metals' grain boundaries, a new search in a cell of about twice the area changed the easiest direction's value by 0.15 eV on average (8% of the mean value), and by over 0.1 eV in 7 of 12, and the other direction's by 0.13 eV on average (6% of the mean value), and by over 0.1 eV in 3 of 11. One ordered boundary or interface at 0 K isn't a real one, which is more disordered and has many routes.", "lab_check": "Too few measurements could be compared to pass or fail our migration barriers in conducting compounds. The mean error of r²SCAN was 1.56 eV for 3 loosely measured activation energies of guests in films of TiN (205% of their size, with all of ours too high). Such measurements disagree widely, and a film may have open gaps between its grains.", "clean_boundary": {"method": "r²SCAN", "crystal": "WC type", "disorientation_deg": 60.0, "energy_J_m2": 0.287, "excess_volume_A": -0.07, "roomiest_hole_radius_A": 1.84, "roomiest_hole_radius_in_the_bulk_A": 1.84, "repeat_in_coincidence_cells": 1, "found_by": "A search of 1,372 trials on interatomic potentials, ranked by the learned PET-MAD, varied the grains' slide, the boundary's number of atoms and its repeat, at the crystal's composition. r²SCAN relaxed the lowest candidates, and this is the lowest of those that ended soundly, or the simplest that ties with it."}, "in_the_perfect_crystal": [{"defect": "the N vacancy", "searched": {"PET-MAD": {"starts": 5, "forms": 2, "paths": 7}, "r²SCAN": {"forms": 2, "paths": 1}}, "forms": [{"form": "A", "emptiest_N_site_before_it_was_emptied": {"neighbours_A": {"Ta": [2.23, 2.23, 2.23, 2.23, 2.23, 2.23]}, "next_atom_beyond_those_A": 2.88, "Voronoi_volume_A3": 10.8}, "nearest_atom_to_that_site_now_A": 2.24, "over_the_lowest_form_eV": {"r²SCAN": 0.0}}, {"form": "B", "emptiest_N_site_before_it_was_emptied": {"neighbours_A": {"Ta": [2.23, 2.23, 2.23, 2.23, 2.23, 2.23]}, "next_atom_beyond_those_A": 2.88, "Voronoi_volume_A3": 10.8}, "nearest_atom_to_that_site_now_A": 2.21, "host_atoms_well_off_their_sites": 1, "over_the_lowest_form_eV": {"r²SCAN": 6.83}}], "main_hops": [{"hop": 1, "between_forms": ["A", "A"], "atoms_that_move_A": [["N", 2.92]], "N_at_the_top": {"neighbours_A": {"Ta": [2.04, 2.04, 2.23, 2.24, 2.45, 2.45], "N": [2.24]}, "next_atom_beyond_those_A": 3.07, "Voronoi_volume_A3": 11.2, "Bader_charge_e": -1.74}, "top_over_its_two_ends_eV": {"r²SCAN": [4.31, 4.31]}, "top_over_the_lowest_form_eV": {"r²SCAN": 4.31}}], "lowest_route_in_any_direction": {"hops_in_a_repeat": 1, "repeat_A": 2.94, "highest_hop": 1, "migration_barrier_eV": {"r²SCAN": 4.31, "PBEsol": 3.9, "RPBE": 3.77}}}], "at_the_boundary": [{"defect": "the N vacancy", "searched": {"PET-MAD": {"starts": 10, "forms": 3, "paths": 27}, "r²SCAN": {"forms": 3, "paths": 1}}, "forms": [{"form": "A", "emptiest_N_site_before_it_was_emptied": {"height_A": 0.0, "neighbours_A": {"Ta": [2.21, 2.21, 2.21, 2.21, 2.21, 2.21]}, "next_atom_beyond_those_A": 2.85, "Voronoi_volume_A3": 10.5}, "nearest_atom_to_that_site_now_A": 2.2, "over_the_lowest_form_eV": {"r²SCAN": 0.0}}, {"form": "B", "emptiest_N_site_before_it_was_emptied": {"height_A": 2.85, "neighbours_A": {"Ta": [2.22, 2.22, 2.22, 2.22, 2.22, 2.22]}, "next_atom_beyond_those_A": 2.85, "Voronoi_volume_A3": 10.7}, "nearest_atom_to_that_site_now_A": 2.23, "over_the_lowest_form_eV": {"r²SCAN": 1.54}}, {"form": "C", "emptiest_N_site_before_it_was_emptied": {"height_A": 0.0, "neighbours_A": {"Ta": [2.21, 2.21, 2.21, 2.21, 2.21, 2.21]}, "next_atom_beyond_those_A": 2.85, "Voronoi_volume_A3": 10.5}, "nearest_atom_to_that_site_now_A": 1.77, "host_atoms_well_off_their_sites": 1, "over_the_lowest_form_eV": {"r²SCAN": 3.6}}], "main_hops": [{"hop": 1, "between_forms": ["A", "C"], "atoms_that_move_A": [["N", 1.78]], "N_at_the_top": {"height_A": 0.47, "neighbours_A": {"Ta": [1.86, 1.95, 1.99]}, "next_atom_beyond_those_A": 2.35, "Voronoi_volume_A3": 11.2, "Bader_charge_e": -1.61}, "top_over_its_two_ends_eV": {"r²SCAN": [4.2, 0.6]}, "top_over_the_lowest_form_eV": {"r²SCAN": 4.2}}], "lowest_route_along_[11-20]": {"hops_in_a_repeat": 2, "repeat_A": {"[11-20]": 1.47, "[-1100]": 2.54}, "highest_hop": 1, "migration_barrier_eV": {"r²SCAN": 4.2, "PBEsol": 4.08, "RPBE": 3.69}}, "lowest_route_along_[-1100]": {"hops_in_a_repeat": 2, "repeat_A": {"[11-20]": 1.47, "[-1100]": 2.54}, "highest_hop": 1, "migration_barrier_eV": {"r²SCAN": 4.2, "PBEsol": 4.08, "RPBE": 3.69}}}], "result": {"in the perfect crystal": {"migration_barrier_eV": {"r²SCAN": 4.31, "PBEsol": 3.9, "RPBE": 3.77}}, "along [11-20]": {"migration_barrier_eV": {"r²SCAN": 4.2, "PBEsol": 4.08, "RPBE": 3.69}}, "along [-1100]": {"migration_barrier_eV": {"r²SCAN": 4.2, "PBEsol": 4.08, "RPBE": 3.69}}, "segregation_energy_eV_negative_if_bound": {"r²SCAN": -1.77, "PBEsol": -1.85, "RPBE": -1.76}, "easiest_top_over_the_lowest_state_in_the_perfect_crystal_eV": {"r²SCAN": 2.43, "PBEsol": 2.24, "RPBE": 1.93}, "easiest_direction_less_the_perfect_crystal_eV": {"r²SCAN": -0.11, "PBEsol": 0.19, "RPBE": -0.08}, "agreement": "The methods disagree on the sign. In r²SCAN and RPBE the migration barrier is lower along the boundary. In PBEsol the migration barrier is higher along the boundary. They span 0.30 eV, or 158% of the largest.", "with_the_segregation_energy_counted": {"about": "That difference plus the segregation energy is the change in the activation energy of the flux that this defect carries, while it's dilute and in equilibrium with the perfect crystal. A strongly bound one soon fills its sites, and then gains less. Another defect may carry more.", "easiest_direction_less_the_perfect_crystal_eV": {"r²SCAN": -1.88, "PBEsol": -1.66, "RPBE": -1.84}, "agreement": "The methods agree on the sign. In r²SCAN, PBEsol and RPBE that flux has a lower activation energy along the boundary. They span 0.22 eV, or 12% of the largest."}, "log10_rates": {"about": "The common logarithm of (kT/h) exp(−E/kT), per second, with that migration barrier as E. The prefactor is assumed, and entropies and correlation are left out, so it may be off by a few powers of ten. It's for a defect that is already there.", "at_100_C": {"easiest direction": {"r²SCAN": -43.8, "PBEsol": -42.2, "RPBE": -36.9, "spread": 6.9}, "perfect crystal": {"r²SCAN": -45.3, "PBEsol": -39.8, "RPBE": -38.0, "spread": 7.3}}, "at_400_C": {"easiest direction": {"r²SCAN": -18.3, "PBEsol": -17.4, "RPBE": -14.5, "spread": 3.8}, "perfect crystal": {"r²SCAN": -19.1, "PBEsol": -16.1, "RPBE": -15.1, "spread": 4.0}}}}, "structures": {"of": "the N vacancy, at the boundary, relaxed in r²SCAN", "cell_A": [[8.8095, 0.0, 0.0], [-4.4048, 7.6293, 0.0], [0.0, 0.0, 22.9387]], "boundary_at_z_A": 11.47, "symbols": "Ta Ta Ta Ta Ta Ta Ta Ta Ta Ta Ta Ta Ta Ta Ta Ta Ta Ta N N N N N N N N N Ta Ta Ta Ta Ta Ta Ta Ta Ta Ta Ta Ta Ta Ta Ta Ta Ta Ta Ta Ta Ta Ta Ta Ta Ta Ta Ta Ta Ta Ta Ta Ta Ta Ta Ta Ta Ta Ta Ta Ta Ta Ta Ta Ta Ta Ta Ta Ta Ta Ta Ta Ta Ta Ta N N N N N N N N N N N N N N N N N N N N N N N N N N N N N N N N N N N N N N N N N N N N N N N N N N N N N N N N N N N N N N", "lowest_form_A": [[-0.73, 2.12, 1.41], [2.2, 0.42, 21.53], [-2.2, 4.66, 1.41], [0.73, 2.97, 21.53], [-3.67, 7.2, 1.41], [-0.73, 5.51, 21.53], [2.2, 2.12, 1.41], [5.14, 0.42, 21.53], [0.73, 4.66, 1.41], [3.67, 2.97, 21.53], [-0.73, 7.2, 1.41], [2.2, 5.51, 21.53], [5.14, 2.12, 1.41], [8.07, 0.42, 21.53], [3.67, 4.66, 1.41], [6.61, 2.97, 21.53], [2.2, 7.2, 1.41], [5.14, 5.51, 21.53], [0.73, 1.27, 0.0], [-0.73, 3.82, 0.0], [-2.2, 6.36, 0.0], [3.67, 1.27, 0.0], [2.2, 3.82, 0.0], [0.73, 6.36, 0.0], [6.61, 1.27, 0.0], [5.14, 3.82, 0.0], [3.67, 6.36, 0.0], [-0.73, 2.12, 4.3], [-0.73, 2.12, 7.19], [-0.74, 2.13, 10.09], [2.21, 0.42, 12.85], [2.2, 0.43, 15.75], [2.2, 0.42, 18.64], [-2.2, 4.66, 4.29], [-2.2, 4.66, 7.18], [-2.2, 4.66, 10.06], [0.73, 2.98, 12.85], [0.73, 2.96, 15.75], [0.73, 2.97, 18.64], [-3.67, 7.2, 4.3], [-3.67, 7.21, 7.19], [-3.67, 7.19, 10.09], [-0.74, 5.51, 12.87], [-0.74, 5.51, 15.75], [-0.73, 5.51, 18.64], [2.2, 2.12, 4.3], [2.2, 2.12, 7.19], [2.21, 2.12, 10.09], [5.14, 0.42, 12.88], [5.14, 0.42, 15.75], [5.14, 0.42, 18.64], [0.73, 4.66, 4.29], [0.73, 4.66, 7.18], [0.73, 4.66, 10.06], [3.66, 2.96, 12.88], [3.67, 2.97, 15.76], [3.67, 2.97, 18.64], [-0.74, 7.2, 4.29], [-0.73, 7.2, 7.18], [-0.74, 7.21, 10.06], [2.2, 5.51, 12.87], [2.2, 5.51, 15.75], [2.2, 5.51, 18.64], [5.14, 2.12, 4.29], [5.14, 2.12, 7.18], [5.14, 2.12, 10.06], [8.06, 0.42, 12.85], [8.08, 0.43, 15.75], [8.07, 0.42, 18.64], [3.67, 4.66, 4.29], [3.67, 4.66, 7.18], [3.67, 4.66, 10.06], [6.61, 2.96, 12.88], [6.61, 2.97, 15.76], [6.61, 2.97, 18.64], [2.2, 7.2, 4.29], [2.2, 7.2, 7.18], [2.21, 7.21, 10.06], [5.14, 5.52, 12.88], [5.14, 5.51, 15.76], [5.14, 5.51, 18.64], [0.73, 1.27, 2.86], [0.73, 1.27, 5.74], [0.73, 1.27, 8.64], [0.73, 1.27, 14.3], [0.73, 1.27, 17.2], [0.73, 1.27, 20.08], [-0.73, 3.81, 2.86], [-0.74, 3.81, 5.74], [-0.73, 3.81, 8.63], [-0.74, 3.83, 11.47], [-0.74, 3.81, 14.31], [-0.73, 3.82, 17.2], [-0.73, 3.82, 20.08], [-2.2, 6.36, 2.86], [-2.2, 6.36, 5.74], [-2.2, 6.36, 8.63], [-2.19, 6.34, 11.47], [-2.21, 6.36, 14.31], [-2.2, 6.36, 17.2], [-2.2, 6.36, 20.08], [3.67, 1.27, 2.86], [3.67, 1.27, 5.74], [3.67, 1.27, 8.63], [3.69, 1.27, 11.47], [3.67, 1.27, 14.31], [3.67, 1.27, 17.2], [3.67, 1.27, 20.08], [2.2, 3.81, 2.86], [2.2, 3.81, 5.74], [2.2, 3.81, 8.63], [2.21, 3.83, 11.47], [2.2, 3.81, 14.31], [2.2, 3.82, 17.2], [2.2, 3.82, 20.08], [0.73, 6.36, 2.86], [0.73, 6.36, 5.74], [0.73, 6.36, 8.63], [0.73, 6.36, 11.46], [0.73, 6.36, 14.31], [0.73, 6.36, 17.2], [0.73, 6.36, 20.08], [6.61, 1.27, 2.86], [6.61, 1.27, 5.74], [6.61, 1.27, 8.63], [6.59, 1.27, 11.47], [6.61, 1.27, 14.31], [6.61, 1.27, 17.2], [6.61, 1.27, 20.08], [5.14, 3.81, 2.86], [5.14, 3.81, 5.74], [5.14, 3.82, 8.63], [5.14, 3.82, 11.48], [5.14, 3.82, 14.31], [5.14, 3.82, 17.2], [5.14, 3.82, 20.08], [3.67, 6.36, 2.86], [3.67, 6.36, 5.74], [3.67, 6.36, 8.63], [3.66, 6.34, 11.47], [3.68, 6.36, 14.31], [3.67, 6.36, 17.2], [3.67, 6.36, 20.08]], "top_of_the_easiest_route_A": [[-0.73, 2.12, 1.41], [2.2, 0.42, 21.53], [-2.2, 4.66, 1.41], [0.73, 2.97, 21.53], [-3.67, 7.2, 1.41], [-0.73, 5.51, 21.53], [2.2, 2.12, 1.41], [5.14, 0.42, 21.53], [0.73, 4.66, 1.41], [3.67, 2.97, 21.53], [-0.73, 7.2, 1.41], [2.2, 5.51, 21.53], [5.14, 2.12, 1.41], [8.07, 0.42, 21.53], [3.67, 4.66, 1.41], [6.61, 2.97, 21.53], [2.2, 7.2, 1.41], [5.14, 5.51, 21.53], [0.73, 1.27, 0.0], [-0.73, 3.82, 0.0], [-2.2, 6.36, 0.0], [3.67, 1.27, 0.0], [2.2, 3.82, 0.0], [0.73, 6.36, 0.0], [6.61, 1.27, 0.0], [5.14, 3.82, 0.0], [3.67, 6.36, 0.0], [-0.73, 2.12, 4.3], [-0.72, 2.12, 7.2], [-0.72, 2.14, 10.14], [2.22, 0.41, 12.87], [2.19, 0.42, 15.76], [2.2, 0.42, 18.65], [-2.2, 4.66, 4.29], [-2.2, 4.66, 7.18], [-2.23, 4.67, 10.07], [0.67, 2.95, 12.87], [0.72, 2.96, 15.76], [0.73, 2.97, 18.65], [-3.67, 7.21, 4.29], [-3.67, 7.21, 7.19], [-3.67, 7.19, 10.1], [-0.75, 5.51, 12.88], [-0.75, 5.51, 15.76], [-0.74, 5.51, 18.65], [2.21, 2.12, 4.29], [2.22, 2.12, 7.17], [2.31, 1.95, 10.01], [5.13, 0.42, 12.87], [5.13, 0.42, 15.76], [5.13, 0.42, 18.65], [0.74, 4.66, 4.29], [0.75, 4.67, 7.18], [0.67, 4.75, 10.04], [3.64, 2.98, 12.86], [3.66, 2.96, 15.76], [3.66, 2.96, 18.65], [-0.73, 7.21, 4.29], [-0.72, 7.2, 7.16], [-0.73, 7.18, 10.05], [2.22, 5.51, 12.86], [2.19, 5.5, 15.75], [2.2, 5.51, 18.65], [5.15, 2.12, 4.29], [5.16, 2.12, 7.17], [5.15, 2.12, 10.06], [8.06, 0.43, 12.85], [8.07, 0.42, 15.75], [8.07, 0.42, 18.65], [3.68, 4.66, 4.29], [3.67, 4.66, 7.19], [3.66, 4.66, 10.11], [6.58, 2.97, 12.89], [6.59, 2.96, 15.76], [6.6, 2.96, 18.65], [2.21, 7.21, 4.29], [2.22, 7.21, 7.18], [2.23, 7.22, 10.06], [5.12, 5.52, 12.88], [5.13, 5.51, 15.76], [5.13, 5.51, 18.65], [0.74, 1.27, 2.85], [0.74, 1.27, 5.74], [0.75, 1.26, 8.63], [0.73, 1.26, 14.32], [0.72, 1.27, 17.2], [0.73, 1.27, 20.09], [-0.73, 3.82, 2.85], [-0.73, 3.81, 5.74], [-0.72, 3.83, 8.62], [-0.89, 3.88, 11.51], [-0.76, 3.82, 14.34], [-0.74, 3.81, 17.21], [-0.74, 3.81, 20.09], [-2.2, 6.36, 2.85], [-2.2, 6.36, 5.74], [-2.19, 6.35, 8.62], [-2.2, 6.34, 11.48], [-2.22, 6.35, 14.33], [-2.21, 6.36, 17.21], [-2.2, 6.36, 20.09], [3.67, 1.27, 2.85], [3.68, 1.27, 5.73], [3.73, 1.25, 8.56], [3.7, 1.24, 11.46], [3.66, 1.26, 14.32], [3.66, 1.27, 17.2], [3.67, 1.27, 20.09], [2.2, 3.82, 2.85], [2.21, 3.82, 5.74], [2.22, 3.83, 8.59], [1.29, 3.16, 11.0], [2.2, 3.81, 14.32], [2.19, 3.81, 17.2], [2.2, 3.81, 20.09], [0.74, 6.36, 2.85], [0.74, 6.36, 5.73], [0.76, 6.39, 8.59], [0.73, 6.37, 11.46], [0.72, 6.35, 14.32], [0.73, 6.36, 17.2], [0.73, 6.36, 20.09], [6.61, 1.27, 2.85], [6.62, 1.28, 5.74], [6.64, 1.28, 8.64], [6.59, 1.28, 11.46], [6.59, 1.27, 14.32], [6.6, 1.27, 17.2], [6.6, 1.27, 20.09], [5.14, 3.82, 2.85], [5.15, 3.82, 5.74], [5.14, 3.8, 8.62], [5.12, 3.81, 11.48], [5.12, 3.82, 14.32], [5.13, 3.81, 17.2], [5.14, 3.81, 20.09], [3.67, 6.36, 2.85], [3.68, 6.36, 5.74], [3.66, 6.36, 8.62], [3.66, 6.36, 11.48], [3.67, 6.36, 14.32], [3.66, 6.36, 17.2], [3.67, 6.36, 20.09]]}, "run_times": ["search for forms and paths on the learned potential PET-MAD (143 atoms): 501 s on 16 vCPUs (AMD EPYC).", "r²SCAN relaxations of forms, paths and saddles in the DFT code, 6 runs (127 to 143 atoms): 1,222 to 4,232 s each on 8 vCPUs (AMD EPYC, AMD EPYC 9755, Intel Xeon).", "search for forms and paths on the learned potential PET-MAD, 5 runs (127 to 143 atoms): 3 to 170 s each on 8 vCPUs (AMD EPYC, Intel Xeon).", "r²SCAN single point, with a search for lower electronic states, in the DFT code, 5 runs (127 to 143 atoms): 46 to 58 s each on one H100.", "PBEsol stresses of the perfect crystal, for its lattice, in the DFT code (2 atoms): 7 s on 16 vCPUs (AMD EPYC).", "PBEsol single point, with a search for lower electronic states, in the DFT code, 2 runs (143 atoms): 27 to 29 s each on one H100.", "RPBE stresses of the perfect crystal, for its lattice, in the DFT code (2 atoms): 10 s on 16 vCPUs (AMD EPYC).", "RPBE single point, with a search for lower electronic states, in the DFT code, 2 runs (143 atoms): 25 to 32 s each on one H100.", "r²SCAN single point, with a search for lower electronic states, in the DFT code, 4 runs (127 to 144 atoms): 468 to 1,423 s each on 16 vCPUs (AMD EPYC, Intel Xeon).", "PBEsol single point, with a search for lower electronic states, in the DFT code, 4 runs (127 to 144 atoms): 308 to 869 s each on 16 vCPUs (AMD EPYC, Intel Xeon).", "RPBE single point, with a search for lower electronic states, in the DFT code, 4 runs (127 to 144 atoms): 261 to 542 s each on 16 vCPUs (AMD EPYC, Intel Xeon)."]}